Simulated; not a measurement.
{"material": "amorphous Ge₃₁Si₇S₆₂", "family": "chalcogenide glasses", "design": {"Ge": 31, "As": 0, "Sb": 0, "Si": 7, "Ga": 0, "chalcogens": {"S": 100}}, "nominal_atomic_percent": {"Ge": 31, "Si": 7, "S": 62.0}, "method": "One small cell of this glass, which a learned potential quenched from the melt. r²SCAN-D3 in the DFT code relaxed the atoms without spin, in a cell whose volume the potential had set, and HSE06 was run on the result. A gap lies between a cell's highest filled and lowest empty levels at Γ. The gap without tail states leaves about four orbitals per hundred atoms out of each band. The formation energy is from the elements' crystals, with no correction. The quench is many orders of magnitude faster than any real melt's, and the glass has no hydrogen or pores, so a deposited film may be denser or lighter. This composition may crystallise or unmix when it is really melted. In tests r²SCAN-D3 lowered the potential's resting cells by 20 to 75 meV/atom, so the potential's structures are approximate.", "check_against_measurements": "None of these values has been checked against measurements.", "atoms_in_the_cell": {"Ge": 25, "S": 50, "Si": 6}, "shows_crystalline_order": false, "formation_energy_ev_per_atom": -0.333, "r2scan_gap_ev": 1.219, "r2scan_gap_without_tail_states_ev": 2.024, "hse06_gap_ev": 1.702, "hse06_gap_without_tail_states_ev": 2.631, "relaxation": {"converged": true, "steps": 18, "energy_change_ev": -1.845, "largest_force_left_ev_per_angstrom": 0.034}, "structure_from_the_learned_potential": {"cubic_cell_side_angstrom": 13.01, "positions_angstrom": {"Ge": [[1.591, 1.657, 4.714], [12.974, 6.112, 9.982], [7.811, 7.362, 6.61], [4.751, 2.827, 7.19], [11.044, 9.285, 8.136], [3.893, 2.006, 2.233], [10.637, 6.21, 7.661], [4.977, 8.182, 6.979], [6.57, 2.775, 4.512], [1.706, 8.089, 1.86], [0.698, 0.177, 0.718], [9.71, 2.432, 3.466], [7.792, 12.968, 6.101], [3.292, 5.352, 8.336], [0.232, 5.663, 0.367], [11.836, 1.183, 7.104], [9.444, 11.873, 2.218], [9.492, 12.82, 9.578], [2.712, 5.017, 0.564], [0.717, 9.54, 4.27], [6.944, 10.153, 8.565], [8.554, 10.506, 12.391], [12.6, 3.265, 2.853], [1.443, 2.839, 9.396], [8.547, 8.703, 2.344]], "S": [[9.233, 0.36, 4.179], [3.387, 1.658, 10.08], [11.185, 3.452, 4.762], [9.642, 7.222, 3.66], [2.314, 3.626, 7.238], [2.938, 7.328, 7.346], [9.957, 9.307, 0.685], [10.062, 7.555, 9.314], [6.791, 9.206, 11.829], [2.898, 0.146, 5.98], [2.264, 0.512, 2.654], [7.478, 0.727, 9.912], [7.96, 3.771, 3.082], [1.397, 10.111, 6.323], [5.084, 10.379, 7.18], [9.061, 6.373, 12.382], [12.049, 4.677, 8.303], [4.628, 1.939, 0.12], [9.071, 9.304, 6.439], [2.439, 12.291, 12.467], [11.95, 7.58, 6.345], [8.43, 4.175, 9.663], [10.971, 2.043, 1.675], [5.559, 1.083, 3.454], [2.234, 5.055, 10.303], [6.605, 7.679, 8.551], [7.885, 10.514, 3.346], [12.715, 0.081, 5.023], [11.551, 10.131, 4.059], [0.194, 7.931, 0.247], [6.746, 7.516, 1.766], [8.882, 5.434, 6.549], [1.109, 2.284, 12.761], [11.933, 5.341, 2.119], [8.067, 2.958, 12.648], [9.847, 10.828, 10.546], [1.9, 10.242, 2.514], [3.128, 4.058, 2.649], [9.958, 12.596, 7.377], [3.561, 7.128, 1.173], [7.716, 2.26, 6.39], [6.103, 7.457, 5.186], [12.098, 4.812, 11.665], [10.615, 1.495, 10.566], [0.244, 12.713, 8.28], [4.996, 4.091, 5.218], [5.359, 4.675, 8.524], [5.963, 5.766, 11.792], [1.025, 7.376, 3.878], [8.044, 12.423, 0.357]], "Si": [[10.557, 8.541, 5.015], [8.648, 2.328, 10.699], [7.163, 7.266, 12.707], [7.856, 4.807, 11.614], [2.87, 1.302, 12.093], [1.079, 12.222, 6.421]]}}, "structure_relaxed_by_dft": {"cubic_cell_side_angstrom": 13.01, "positions_angstrom": {"Ge": [[1.926, 1.822, 4.578], [0.02, 6.103, 10.09], [7.753, 7.353, 6.643], [4.599, 2.545, 7.265], [10.924, 9.405, 8.011], [4.225, 1.672, 1.771], [10.645, 6.199, 7.732], [4.906, 8.013, 7.523], [6.339, 2.751, 4.415], [1.603, 8.112, 1.96], [0.664, 0.348, 0.9], [9.529, 2.753, 3.446], [7.785, 12.953, 5.908], [3.239, 5.074, 8.533], [0.044, 5.567, 0.447], [11.94, 1.23, 7.068], [9.765, 12.163, 2.124], [9.431, 12.977, 9.498], [2.589, 5.069, 0.754], [0.727, 9.663, 4.332], [6.999, 9.952, 9.011], [8.701, 10.751, 12.298], [12.475, 2.734, 2.812], [1.318, 2.512, 9.53], [8.705, 8.918, 2.217]], "S": [[9.077, 0.587, 3.994], [3.271, 1.314, 9.897], [11.183, 3.383, 4.745], [9.793, 7.32, 3.411], [2.192, 3.463, 7.385], [2.886, 7.199, 7.845], [10.036, 9.397, 0.464], [10.104, 7.66, 9.308], [6.881, 9.461, 11.613], [3.125, 0.248, 5.965], [2.525, 0.502, 2.604], [7.376, 0.774, 9.807], [7.762, 4.124, 3.366], [1.554, 10.207, 6.302], [4.876, 10.138, 8.104], [9.036, 6.461, 12.366], [12.007, 4.672, 8.388], [4.771, 0.931, 12.799], [8.963, 9.284, 6.301], [1.829, 12.065, 12.319], [11.871, 7.595, 6.337], [8.365, 4.292, 9.675], [10.501, 2.421, 1.515], [5.999, 1.052, 2.985], [2.115, 4.848, 10.452], [6.843, 7.526, 8.727], [8.233, 10.704, 3.318], [12.917, 0.214, 5.047], [11.542, 10.322, 4.328], [0.176, 7.777, 0.273], [6.788, 7.909, 1.644], [8.939, 5.523, 6.442], [1.448, 2.28, 12.734], [12.646, 5.079, 2.499], [7.733, 3.055, 12.57], [9.988, 11.003, 10.444], [1.675, 10.301, 2.404], [4.138, 3.948, 1.865], [9.898, 12.677, 7.338], [3.487, 7.069, 1.435], [7.382, 2.191, 6.326], [5.85, 7.449, 5.535], [12.024, 4.729, 11.763], [10.484, 1.63, 10.53], [0.383, 12.782, 8.299], [4.464, 3.631, 5.099], [5.31, 4.547, 8.55], [5.885, 6.058, 11.785], [0.966, 7.49, 4.018], [8.131, 12.551, 0.296]], "Si": [[10.548, 8.562, 4.93], [8.486, 2.413, 10.681], [7.207, 7.505, 12.622], [7.733, 4.947, 11.6], [2.809, 0.867, 11.9], [1.296, 12.358, 6.445]]}}, "run_times": ["a learned potential's quench at 0.5 K/ps in LAMMPS, 4 melts to a run, 4 runs (400 atoms): 4,665 to 4,936 s each on 4 vCPUs (AMD EPYC, Intel Xeon).", "a learned potential's quench of 6 small cells in LAMMPS (81 atoms): 266 s on 4 vCPUs (Intel Xeon).", "r²SCAN-D3 relaxation, 6 runs (80 to 81 atoms): 86 to 373 s each on 16 vCPUs (AMD EPYC, Intel Xeon).", "r²SCAN-D3 single point, 6 runs (80 to 81 atoms): 7 to 14 s each on 16 vCPUs (AMD EPYC).", "HSE06 single point, 6 runs (80 to 81 atoms): 17 to 62 s each on 16 vCPUs (AMD EPYC, Intel Xeon)."]}